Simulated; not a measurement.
{"material": "amorphous Si₈₇Ta₁₃ oxide", "family": "silicate, aluminate and oxynitride glasses", "design": {"Al": 0, "Mg": 0, "Sr": 0, "La": 0, "Y": 0, "Sc": 0, "Ta": 13, "Ti": 0, "nitrogen": 0}, "nominal_atomic_percent": {"Si": 28.39, "Ta": 4.24, "O": 67.37}, "method": "One small cell of this glass, which a learned potential quenched from the melt. r²SCAN in the DFT code relaxed the atoms without spin, in a cell whose volume the potential had set, and HSE06 was run on the result. A gap lies between a cell's highest filled and lowest empty levels at Γ, so tail and defect states count. The formation energy is from the elements' crystals and O₂ and N₂ molecules, with no correction. The quench is many orders of magnitude faster than any real melt's, and the glass has no hydrogen or pores, so a deposited film may be denser or lighter. This composition may crystallise or unmix when it is really melted.", "check_against_measurements": "None of these values has been checked against measurements.", "atoms_in_the_cell": {"O": 54, "Si": 22, "Ta": 4}, "shows_crystalline_order": false, "formation_energy_ev_per_atom": -2.946, "r2scan_gap_ev": 4.399, "hse06_gap_ev": 5.602, "relaxation": {"converged": true, "steps": 6, "energy_change_ev": -0.123, "largest_force_left_ev_per_angstrom": 0.067}, "structure_from_the_learned_potential": {"cubic_cell_side_angstrom": 10.736, "positions_angstrom": {"O": [[1.83, 3.714, 5.165], [4.452, 10.461, 3.836], [1.305, 8.572, 5.808], [1.815, 0.565, 10.538], [6.29, 1.592, 4.241], [4.509, 9.881, 6.524], [0.933, 7.903, 1.481], [6.702, 7.948, 0.462], [10.285, 4.975, 5.442], [2.209, 4.022, 9.711], [6.157, 3.022, 1.655], [5.331, 3.739, 5.497], [8.751, 3.88, 1.756], [1.977, 2.829, 1.245], [2.514, 5.492, 1.294], [0.178, 4.617, 0.499], [7.713, 10.192, 10.058], [9.35, 8.319, 0.209], [6.696, 5.492, 1.526], [9.733, 9.228, 6.992], [3.426, 8.101, 0.14], [7.724, 2.627, 6.07], [6.141, 0.414, 1.883], [9.59, 6.37, 1.992], [7.227, 4.046, 3.814], [9.685, 3.449, 7.482], [3.72, 0.113, 8.891], [2.696, 8.209, 3.457], [0.727, 5.272, 7.809], [4.162, 1.572, 0.628], [1.735, 6.215, 4.609], [6.4, 7.957, 6.563], [9.383, 8.851, 2.761], [1.241, 0.313, 7.865], [0.324, 4.471, 3.081], [6.161, 0.409, 8.02], [3.479, 2.063, 4.248], [4.016, 1.69, 6.91], [2.42, 0.497, 2.365], [1.951, 8.959, 9.038], [1.781, 0.182, 4.932], [2.647, 6.405, 9.011], [9.95, 1.072, 6.118], [9.0, 6.136, 7.283], [3.201, 4.374, 7.32], [8.487, 1.357, 8.345], [7.165, 9.928, 3.956], [4.695, 7.072, 2.1], [3.774, 7.5, 5.805], [4.452, 8.056, 8.354], [7.06, 7.54, 3.033], [8.597, 7.941, 5.056], [6.556, 1.697, 10.251], [7.851, 7.992, 8.809]], "Si": [[2.371, 7.674, 4.965], [2.194, 4.995, 8.415], [3.147, 7.885, 9.292], [2.601, 1.357, 1.009], [6.267, 7.03, 1.744], [8.968, 2.085, 6.968], [5.744, 1.661, 0.91], [7.892, 8.6, 10.288], [8.058, 8.591, 3.699], [1.759, 4.244, 0.514], [7.256, 0.721, 9.174], [5.976, 0.2, 3.496], [10.089, 4.943, 7.042], [2.151, 10.57, 9.138], [10.057, 4.832, 1.855], [6.67, 2.993, 4.91], [0.875, 4.844, 4.552], [3.011, 0.552, 3.886], [10.049, 7.887, 1.609], [4.626, 0.348, 7.586], [4.825, 8.297, 6.778], [7.199, 4.121, 2.188]], "Ta": [[0.492, 10.325, 6.311], [8.33, 7.873, 6.96], [3.569, 3.156, 5.838], [2.816, 7.322, 1.745]]}}, "structure_relaxed_by_dft": {"cubic_cell_side_angstrom": 10.736, "positions_angstrom": {"O": [[1.905, 3.778, 5.152], [4.425, 10.477, 3.84], [1.383, 8.612, 5.832], [1.812, 0.58, 10.521], [6.254, 1.605, 4.235], [4.497, 9.838, 6.544], [0.915, 7.844, 1.558], [6.736, 7.907, 0.413], [10.289, 4.922, 5.42], [2.165, 4.022, 9.715], [6.181, 3.011, 1.664], [5.35, 3.756, 5.509], [8.78, 3.856, 1.794], [1.939, 2.839, 1.243], [2.5, 5.49, 1.279], [0.152, 4.646, 0.499], [7.697, 10.201, 10.093], [9.373, 8.343, 0.231], [6.751, 5.476, 1.504], [9.757, 9.194, 6.947], [3.359, 8.15, 0.162], [7.728, 2.622, 6.069], [6.085, 0.42, 1.874], [9.535, 6.372, 1.996], [7.229, 4.05, 3.814], [9.686, 3.44, 7.501], [3.726, 0.121, 8.901], [2.787, 8.2, 3.473], [0.744, 5.264, 7.767], [4.143, 1.633, 0.616], [1.697, 6.271, 4.606], [6.393, 7.914, 6.623], [9.355, 8.855, 2.769], [1.268, 0.304, 7.829], [0.368, 4.524, 3.059], [6.171, 0.36, 8.02], [3.492, 2.056, 4.293], [4.044, 1.672, 6.91], [2.422, 0.531, 2.352], [1.947, 8.97, 9.017], [1.764, 0.207, 4.907], [2.618, 6.413, 9.027], [9.961, 1.072, 6.165], [9.004, 6.1, 7.252], [3.219, 4.34, 7.364], [8.466, 1.358, 8.353], [7.134, 9.944, 3.943], [4.698, 6.99, 1.989], [3.78, 7.45, 5.86], [4.453, 8.059, 8.407], [7.007, 7.563, 2.998], [8.516, 7.961, 5.046], [6.527, 1.705, 10.235], [7.957, 8.046, 8.79]], "Si": [[2.411, 7.683, 4.978], [2.192, 4.992, 8.42], [3.124, 7.891, 9.31], [2.59, 1.384, 0.991], [6.278, 7.001, 1.692], [8.96, 2.085, 6.985], [5.73, 1.673, 0.903], [7.926, 8.612, 10.29], [8.011, 8.604, 3.669], [1.72, 4.256, 0.513], [7.242, 0.714, 9.185], [5.947, 0.212, 3.486], [10.104, 4.914, 7.016], [2.156, 10.573, 9.129], [10.051, 4.849, 1.867], [6.68, 2.995, 4.903], [0.902, 4.864, 4.545], [2.995, 0.573, 3.877], [10.037, 7.882, 1.637], [4.63, 0.323, 7.585], [4.826, 8.261, 6.824], [7.227, 4.107, 2.189]], "Ta": [[0.49, 10.313, 6.285], [8.345, 7.835, 6.944], [3.61, 3.164, 5.857], [2.813, 7.304, 1.753]]}}, "run_times": ["a learned potential's quench at 7 K/ps in LAMMPS, 4 melts to a run, 4 runs (398 to 402 atoms): 3,020 to 3,561 s each on 4 vCPUs (AMD EPYC, Intel Xeon).", "a learned potential's quench of 6 small cells in LAMMPS (80 atoms): 198 s on 4 vCPUs (AMD EPYC).", "r²SCAN relaxation, 6 runs (79 to 83 atoms): 23 to 68 s each on 16 vCPUs (AMD EPYC, Intel Xeon).", "r²SCAN single point, 6 runs (79 to 83 atoms): 7 to 14 s each on 16 vCPUs (AMD EPYC, Intel Xeon).", "HSE06 single point, 6 runs (79 to 83 atoms): 13 to 46 s each on 16 vCPUs (AMD EPYC, Intel Xeon)."]}